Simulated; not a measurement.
{"material": "I4₁/a CaZnF₄(101) on Pnma CuSbS₂(001)", "family": "junctions of semiconductors and insulators", "design": {"substrate": "CuSbS2", "film": "CaZnF4", "fit": 1}, "method": "One abrupt interface between two stoichiometric slabs in vacuum, at 0 K, with the film strained to the substrate. Indices are on the axes of each space group's standard setting. Each crystal was relaxed beforehand in r²SCAN+rVV10 in VASP. The learned potential PET-MAD ranked its faces and endings, and with D3 chose the arrangement, and but for magnetic metals and some other magnets set the film's thinning and inner displacements and each slab's far face, which DFT holds as they are. r²SCAN+rVV10 in our DFT code (PAW, 480 eV, dipole correction) relaxed up to 6 Å on each side of the interface, and the same atoms of each slab alone, for up to three pairs of endings. The values are those of the pair with the highest work of separation less the cost of its two cuts, which is the potential's less what the bare slabs gain in DFT. Band edges are those of the unstrained bulk crystals in HSE06, plus any spin–orbit shift from r²SCAN in VASP, lined up by the atoms' potentials in each slab's middle, and followed to the interface along any field there.", "check_against_measurements": {"summary": "The valence offsets were compared with published measurements on 103 pairs, whatever face was measured, and the conduction offsets on 40, many of them derived from measured gaps. They were 0.91 and 0.93 eV off (root mean square). Half of the valence offsets were within 0.38 eV, but 19 missed by over 1 eV, and the worst by 3.9 eV. Sorted afterwards, those with a face that is said to be made neutral by a partly filled plane, or with a warning of a field, did no better than predicting no change, and those with a gap of over 6 eV were about 1.2 eV off. The work and the dipole are unchecked. About a fifth of the library was added after this comparison: most of its magnets, ordered alloys and semimetals, every crystal of over 24 atoms, and those with Pr, Nd or a noble gas.", "properties": {"valence offset": {"bar": "missed, with a mean error in a change of 0.92 eV, against a bar of 0.35 and 1.76 for predicting no change", "least_change_taken_as_resolved": "0.95 eV"}, "conduction offset": {"bar": "missed, with a mean error in a change of 0.70 eV, against a bar of 0.35 and 1.42 for predicting no change", "least_change_taken_as_resolved": "0.95 eV"}}}, "known_limit": "Our DFT code often warns that a k-mesh, which is shifted off Γ, lacks the crystal's symmetry. For 107 bulk crystals with that warning, the HSE06 gaps were within 0.1 eV of VASP's. Its effect on the slabs is untested.", "warnings": ["Nothing tests how far the two crystals would react in time, or whether this interface could be grown. Other faces, endings or oxygen contents can give very different values."], "caution": "Some of these results are doubtful; see the notes after them.", "substrate": {"formula": "CuSbS2", "space_group": "Pnma", "lattice_lengths_A": [6.042, 3.769, 14.415], "face": "(001)", "cells_in_the_ending": 1, "outer_planes_before_relaxing": "Sb, S at 0.5 Å, CuS at 1.6 Å", "on_the_relaxed_bare_face": "each element's outermost atom lies at a depth of 0.0 Å for Sb, 0.4 Å for S and 1.5 Å for Cu", "hse06_gap_eV": 1.64, "r2scan_rvv10_gap_without_spin_orbit_coupling_eV": 1.0, "spin_orbit_coupling_included": true, "bare_ionisation_energy_eV": 5.1, "bare_electron_affinity_eV": 3.47}, "film": {"formula": "CaZnF4", "space_group": "I4_1/a", "lattice_lengths_A": [5.239, 5.239, 10.921], "face": "(101)", "cells_in_the_ending": 1, "outer_planes_before_relaxing": "F, Zn at 0.4 Å, F at 0.9 Å, F at 1.2 Å", "on_the_relaxed_bare_face": "each element's outermost atom lies at a depth of 0.0 Å for F, 0.8 Å for Zn and 1.5 Å for Ca", "note": "The lattice lengths are the unstrained crystal's, and the bare levels the strained film's.", "hse06_gap_eV": 7.82, "r2scan_rvv10_gap_without_spin_orbit_coupling_eV": 6.02, "spin_orbit_coupling_included": true, "bare_ionisation_energy_eV": 10.02, "bare_electron_affinity_eV": 2.2}, "fit": "3 cells of CaZnF₄(101) on 4 of CuSbS₂(001), with [13-1] along [1-20], in 91.1 Å² and 272 atoms; the film is strained by −0.2% and −4.1% in the plane and +2.4% along its normal", "values": {"valence_offset_eV": -4.33, "conduction_offset_eV": 1.85, "work_of_separation_J_per_m2": 0.69, "shortest_distance_across_A": 2.29, "interface_dipole_eV": 0.58, "alignment": "straddling (type I), with the lower conduction edge in CuSbS₂ and the higher valence edge in CuSbS₂"}, "standard_errors": {}, "definitions": {"valence_offset_eV": "The film's valence edge less the substrate's.", "conduction_offset_eV": "The film's conduction edge less the substrate's.", "work_of_separation_J_per_m2": "The energy to part the interface into two relaxed slabs, with the film still strained.", "shortest_distance_across_A": "The shortest distance between an atom of the substrate and one of the film.", "interface_dipole_eV": "How far joining raises the film's levels against the substrate's, from where a common vacuum level puts them."}, "search": ["the learned potential PET-MAD, with D3's dispersion, relaxed 64 placings of 4 pairs of endings, and has a work of separation of 0.75 J/m² for this one", "CuSbS₂ ends, before relaxing and in one cell of its face, in Sb, S at 0.5 Å, CuS at 1.6 Å", "CaZnF₄ ends, before relaxing and in one cell of its face, in F, Zn at 0.4 Å, F at 0.9 Å, F at 1.2 Å"], "other_endings": ["in the same DFT with CaZnF₄ ending in CaF, F at 0.5 Å, F at 0.8 Å, Zn at 1.3 Å, which ranks 0.16 J/m² behind: valence offset −4.10 eV, conduction offset +2.09 eV, dipole −0.69 eV and work of separation 0.58 J/m², with a bare ionisation energy of 8.51 eV for CaZnF₄ and F–Sb nearest across (its joined cell's furthest atom, of F, moved 0.81 Å)", "in the same DFT with CuSbS₂ ending in CuS, S at 1.2 Å, Sb at 1.7 Å, which ranks 0.26 J/m² behind: valence offset −3.93 eV, conduction offset +2.26 eV, dipole +0.23 eV and work of separation 0.43 J/m², with a bare ionisation energy of 5.86 eV for CuSbS₂ and F–Cu nearest across (its joined cell's furthest atom, of F, moved 1.02 Å)"], "bonding": "shortest distance across 2.29 Å (Zn–S, the film's atom first); contacts within 1.17 times their covalent radii and 0.7 Å of both atoms' shortest: Zn–S 3.3 per nm² at 2.29–2.38 Å, Ca–Sb 1.1 per nm² at 3.45 Å", "structure": {"cell_A": [[7.538, 6.042, 0.0], [-7.538, 6.042, 0.0], [0.0, 0.0, 60.48]], "symbols": "Sb S Cu S S Cu S Sb Sb S Cu S S Cu S Sb Sb S Cu S S Cu S Sb Sb S Cu S S Cu S Sb Sb S Cu S S Cu S Sb Sb S Cu S S Cu S Sb Sb S Cu S S Cu S Sb Sb S Cu S S Cu S Sb Sb S Cu S S Cu S Sb Sb S Cu S S Cu S Sb Sb S Cu S S Cu S Sb Sb S Cu S S Cu S Sb Sb S Cu S S Cu S Sb Sb S Cu S S Cu S Sb Sb S Cu S S Cu S Sb Sb S Cu S S Cu S Sb F Zn F F Ca F F Ca F F Zn F F Zn F F Ca F F Ca F F Zn F F Zn F F Ca F F Ca F F Zn F F Zn F F Ca F F Ca F F Zn F F Zn F F Ca F F Ca F F Zn F F Zn F F Ca F F Ca F F Zn F F Zn F F Ca F F Ca F F Zn F F Zn F F Ca F F Ca F F Zn F F Zn F F Ca F F Ca F F Zn F F Zn F F Ca F F Ca F F Zn F F Zn F F Ca F F Ca F F Zn F F Zn F F Ca F F Ca F F Zn F", "substrate_atoms": 128, "positions_from_the_learned_potential_A": [[4.72, 4.49, 6.63], [-2.82, 6.82, 7.01], [-0.93, 7.54, 8.08], [-0.94, 9.8, 8.21], [-0.95, 6.81, 10.25], [-0.94, 10.57, 10.34], [-2.83, 9.82, 11.4], [-2.83, 7.41, 11.89], [-0.94, 10.71, 13.72], [-0.94, 8.31, 14.2], [-2.83, 7.56, 15.29], [4.71, 5.28, 15.37], [-2.83, 8.31, 17.44], [4.71, 4.54, 17.53], [6.6, 5.29, 18.61], [-0.94, 7.69, 19.09], [4.71, 4.39, 20.93], [-2.83, 6.79, 21.41], [-0.94, 7.55, 22.5], [-0.94, 9.82, 22.58], [-0.94, 6.8, 24.65], [-0.94, 10.57, 24.73], [-2.83, 9.82, 25.82], [-2.83, 7.41, 26.3], [-0.94, 10.71, 28.14], [-0.94, 8.31, 28.62], [-2.83, 7.52, 29.65], [4.7, 5.3, 29.77], [-2.92, 8.3, 31.78], [4.69, 4.52, 31.92], [-0.9, 11.25, 32.85], [-0.92, 7.89, 33.55], [0.95, 4.49, 6.63], [0.95, 0.78, 7.01], [-4.7, 7.54, 8.08], [2.83, 3.76, 8.21], [-4.72, 6.81, 10.25], [2.83, 4.53, 10.34], [0.94, 3.77, 11.4], [0.94, 1.37, 11.89], [2.83, 4.67, 13.72], [2.83, 2.27, 14.2], [0.94, 1.52, 15.29], [0.94, 5.28, 15.37], [0.94, 2.26, 17.44], [0.94, 4.54, 17.53], [2.83, 5.29, 18.61], [-4.71, 7.69, 19.09], [0.94, 4.39, 20.93], [-6.6, 6.79, 21.41], [-4.71, 7.55, 22.5], [2.83, 3.78, 22.58], [-4.71, 6.8, 24.65], [2.83, 4.53, 24.73], [0.94, 3.77, 25.82], [0.94, 1.37, 26.3], [2.83, 4.67, 28.14], [2.83, 2.27, 28.62], [0.95, 1.49, 29.62], [0.94, 5.26, 29.81], [0.88, 2.32, 31.71], [0.92, 4.57, 32.08], [2.89, 5.29, 33.11], [-4.8, 7.87, 33.33], [0.95, 10.54, 6.63], [0.95, 6.82, 7.01], [2.83, 7.54, 8.08], [2.83, 9.8, 8.21], [2.82, 6.81, 10.25], [-4.71, 4.53, 10.34], [0.94, 9.82, 11.4], [0.94, 7.41, 11.89], [-4.71, 4.67, 13.72], [2.83, 8.31, 14.2], [0.94, 7.56, 15.29], [0.94, 11.33, 15.37], [0.94, 8.31, 17.44], [0.94, 10.58, 17.53], [-4.71, 5.29, 18.61], [2.83, 7.69, 19.09], [0.94, 10.43, 20.93], [0.94, 6.79, 21.41], [2.83, 7.55, 22.5], [-4.71, 3.78, 22.58], [2.83, 6.8, 24.65], [-4.71, 4.53, 24.73], [0.94, 9.82, 25.82], [0.94, 7.41, 26.3], [-4.71, 4.67, 28.14], [2.83, 8.31, 28.62], [0.95, 7.52, 29.64], [0.96, 11.32, 29.76], [1.07, 8.27, 31.8], [1.02, 10.53, 31.89], [-4.82, 5.37, 33.13], [2.86, 7.72, 33.42], [-2.82, 4.49, 6.63], [4.72, 6.82, 7.01], [-0.93, 1.5, 8.08], [-0.94, 3.76, 8.21], [-0.95, 0.77, 10.25], [-0.94, 4.53, 10.34], [-2.83, 3.77, 11.4], [4.71, 7.41, 11.89], [-0.94, 4.67, 13.72], [-0.94, 2.27, 14.2], [4.71, 7.56, 15.29], [-2.83, 5.28, 15.37], [4.71, 8.31, 17.44], [-2.83, 4.54, 17.53], [-0.94, 5.29, 18.61], [-0.94, 1.65, 19.09], [-2.83, 4.39, 20.93], [4.71, 6.79, 21.41], [-0.94, 1.51, 22.5], [-0.94, 3.78, 22.58], [-0.94, 0.76, 24.65], [-0.94, 4.53, 24.73], [-2.83, 3.77, 25.82], [4.71, 7.41, 26.3], [-0.94, 4.67, 28.14], [-0.94, 2.27, 28.62], [4.71, 7.59, 29.73], [-2.84, 5.25, 29.83], [-2.79, 2.33, 31.89], [-2.87, 4.59, 32.11], [-0.98, 5.43, 33.03], [-0.91, 1.47, 33.41], [-3.51, 4.75, 53.85], [-0.05, 0.12, 53.06], [1.29, 1.62, 52.97], [-1.14, 1.69, 52.69], [0.27, 3.52, 52.38], [-6.07, 5.27, 52.24], [-3.58, 5.28, 51.23], [-5.05, 7.06, 51.09], [-1.27, 3.21, 50.51], [1.2, 2.75, 50.29], [-0.02, 10.52, 49.74], [-6.42, 6.05, 49.54], [-3.98, 7.09, 49.07], [-0.17, 2.46, 48.84], [-3.74, 4.49, 48.23], [-1.23, 3.85, 47.92], [-5.33, 5.97, 47.52], [0.98, 1.88, 47.39], [-1.59, 1.53, 46.41], [2.22, 3.49, 46.29], [-6.91, 5.6, 45.88], [-4.4, 4.97, 45.57], [-0.32, 1.01, 45.06], [0.99, 2.36, 44.65], [-1.6, 3.31, 44.31], [-5.31, 4.66, 43.9], [6.31, 6.75, 43.39], [-6.25, 6.12, 43.08], [2.2, 2.19, 42.68], [0.98, 4.14, 42.55], [-1.59, 3.79, 41.57], [-0.3, 11.79, 41.45], [0.63, 1.82, 41.04], [-4.4, 7.23, 40.73], [-0.4, 3.21, 40.19], [-4.18, 4.63, 39.82], [-6.81, 5.73, 39.29], [-5.45, 7.09, 39.15], [-1.54, 3.0, 38.62], [0.96, 2.36, 38.26], [-3.1, 4.51, 37.82], [-4.36, 6.45, 37.66], [-6.97, 6.24, 36.11], [-0.65, 2.06, 36.71], [0.42, 4.05, 36.19], [-2.09, 3.56, 35.86], [-5.92, 4.96, 35.1], [-2.8, 7.38, 34.68], [1.51, 4.75, 53.85], [-2.57, 6.16, 53.06], [-1.23, 7.67, 52.97], [-3.65, 7.73, 52.69], [-2.24, 9.56, 52.38], [-1.05, 5.27, 52.24], [1.45, 5.28, 51.23], [-0.02, 7.06, 51.09], [3.76, 3.21, 50.51], [-1.31, 8.79, 50.29], [-2.53, 4.48, 49.74], [-1.4, 6.05, 49.54], [1.04, 7.09, 49.07], [-2.68, 8.5, 48.84], [1.29, 4.49, 48.23], [3.8, 3.85, 47.92], [-0.31, 5.97, 47.52], [-1.53, 7.93, 47.39], [-4.1, 7.57, 46.41], [-0.3, 9.53, 46.29], [-1.88, 5.6, 45.88], [0.62, 4.97, 45.57], [-2.84, 7.05, 45.06], [-1.53, 8.4, 44.65], [3.43, 3.31, 44.31], [-0.28, 4.66, 43.9], [-3.74, 6.75, 43.39], [-1.23, 6.12, 43.08], [-0.31, 8.23, 42.68], [-1.53, 10.19, 42.55], [3.43, 3.79, 41.57], [-2.81, 5.75, 41.45], [-1.88, 7.86, 41.04], [0.62, 7.23, 40.73], [-2.87, 9.31, 40.22], [0.88, 4.59, 39.85], [-1.8, 5.66, 39.4], [-0.5, 7.04, 39.2], [3.5, 2.94, 38.69], [-1.46, 8.48, 38.32], [1.96, 4.5, 37.83], [0.75, 6.45, 37.87], [-1.79, 6.11, 36.71], [-3.04, 8.06, 36.81], [-2.13, 10.14, 36.15], [2.97, 3.43, 35.99], [-0.9, 5.12, 35.31], [0.5, 6.97, 35.05], [-1.0, 10.79, 53.85], [2.46, 6.16, 53.06], [3.8, 7.67, 52.97], [1.37, 7.73, 52.69], [2.79, 9.56, 52.38], [3.98, 5.27, 52.24], [6.47, 5.28, 51.23], [5.0, 7.06, 51.09], [1.25, 9.26, 50.51], [3.72, 8.79, 50.29], [2.49, 4.48, 49.74], [3.63, 6.05, 49.54], [6.07, 7.09, 49.07], [2.35, 8.5, 48.84], [-1.22, 10.53, 48.23], [1.28, 9.9, 47.92], [4.72, 5.97, 47.52], [3.5, 7.93, 47.39], [0.92, 7.57, 46.41], [-2.81, 3.49, 46.29], [3.14, 5.6, 45.88], [5.65, 4.97, 45.57], [2.19, 7.05, 45.06], [3.5, 8.4, 44.65], [0.91, 9.36, 44.31], [4.74, 4.66, 43.9], [1.29, 6.75, 43.39], [3.8, 6.12, 43.08], [4.72, 8.23, 42.68], [-4.04, 4.14, 42.55], [0.92, 9.83, 41.57], [2.22, 5.75, 41.45], [3.14, 7.86, 41.04], [5.65, 7.23, 40.73], [2.12, 9.25, 40.18], [-1.6, 10.68, 39.8], [3.31, 5.62, 39.38], [4.58, 7.04, 39.16], [1.01, 9.11, 38.58], [3.49, 8.38, 38.3], [-0.52, 10.62, 37.74], [5.77, 6.47, 37.73], [2.99, 6.11, 36.5], [1.83, 8.03, 36.74], [-4.69, 4.04, 36.28], [0.43, 9.59, 35.77], [4.0, 5.05, 35.22], [5.02, 6.83, 34.89]], "relaxed_positions_A": [[4.72, 4.49, 6.63], [-2.82, 6.82, 7.01], [-0.93, 7.54, 8.08], [-0.94, 9.8, 8.21], [-0.95, 6.81, 10.25], [-0.94, 10.57, 10.34], [-2.83, 9.82, 11.4], [-2.83, 7.41, 11.89], [-0.94, 10.71, 13.72], [-0.94, 8.31, 14.2], [-2.83, 7.56, 15.29], [4.71, 5.28, 15.37], [-2.83, 8.31, 17.44], [4.71, 4.54, 17.53], [6.6, 5.29, 18.61], [-0.94, 7.69, 19.09], [4.71, 4.39, 20.93], [-2.83, 6.79, 21.41], [-0.94, 7.55, 22.5], [-0.94, 9.82, 22.58], [-0.94, 6.8, 24.65], [-0.94, 10.57, 24.73], [-2.83, 9.82, 25.82], [-2.83, 7.41, 26.3], [-0.94, 10.71, 28.14], [-0.94, 8.31, 28.62], [-2.83, 7.54, 29.68], [4.71, 5.31, 29.78], [-2.91, 8.33, 31.81], [4.69, 4.56, 31.93], [-0.91, 11.27, 32.94], [-0.94, 7.85, 33.51], [0.95, 4.49, 6.63], [0.95, 0.78, 7.01], [-4.7, 7.54, 8.08], [2.83, 3.76, 8.21], [-4.72, 6.81, 10.25], [2.83, 4.53, 10.34], [0.94, 3.77, 11.4], [0.94, 1.37, 11.89], [2.83, 4.67, 13.72], [2.83, 2.27, 14.2], [0.94, 1.52, 15.29], [0.94, 5.28, 15.37], [0.94, 2.26, 17.44], [0.94, 4.54, 17.53], [2.83, 5.29, 18.61], [-4.71, 7.69, 19.09], [0.94, 4.39, 20.93], [-6.6, 6.79, 21.41], [-4.71, 7.55, 22.5], [2.83, 3.78, 22.58], [-4.71, 6.8, 24.65], [2.83, 4.53, 24.73], [0.94, 3.77, 25.82], [0.94, 1.37, 26.3], [2.83, 4.67, 28.14], [2.83, 2.27, 28.62], [0.95, 1.49, 29.63], [0.95, 5.27, 29.81], [0.9, 2.32, 31.71], [0.93, 4.57, 32.06], [2.89, 5.3, 33.14], [-4.8, 7.84, 33.39], [0.95, 10.54, 6.63], [0.95, 6.82, 7.01], [2.83, 7.54, 8.08], [2.83, 9.8, 8.21], [2.82, 6.81, 10.25], [-4.71, 4.53, 10.34], [0.94, 9.82, 11.4], [0.94, 7.41, 11.89], [-4.71, 4.67, 13.72], [2.83, 8.31, 14.2], [0.94, 7.56, 15.29], [0.94, 11.33, 15.37], [0.94, 8.31, 17.44], [0.94, 10.58, 17.53], [-4.71, 5.29, 18.61], [2.83, 7.69, 19.09], [0.94, 10.43, 20.93], [0.94, 6.79, 21.41], [2.83, 7.55, 22.5], [-4.71, 3.78, 22.58], [2.83, 6.8, 24.65], [-4.71, 4.53, 24.73], [0.94, 9.82, 25.82], [0.94, 7.41, 26.3], [-4.71, 4.67, 28.14], [2.83, 8.31, 28.62], [0.94, 7.53, 29.66], [0.95, 11.32, 29.76], [1.04, 8.29, 31.82], [0.98, 10.56, 31.89], [-4.82, 5.35, 33.13], [2.85, 7.72, 33.44], [-2.82, 4.49, 6.63], [4.72, 6.82, 7.01], [-0.93, 1.5, 8.08], [-0.94, 3.76, 8.21], [-0.95, 0.77, 10.25], [-0.94, 4.53, 10.34], [-2.83, 3.77, 11.4], [4.71, 7.41, 11.89], [-0.94, 4.67, 13.72], [-0.94, 2.27, 14.2], [4.71, 7.56, 15.29], [-2.83, 5.28, 15.37], [4.71, 8.31, 17.44], [-2.83, 4.54, 17.53], [-0.94, 5.29, 18.61], [-0.94, 1.65, 19.09], [-2.83, 4.39, 20.93], [4.71, 6.79, 21.41], [-0.94, 1.51, 22.5], [-0.94, 3.78, 22.58], [-0.94, 0.76, 24.65], [-0.94, 4.53, 24.73], [-2.83, 3.77, 25.82], [4.71, 7.41, 26.3], [-0.94, 4.67, 28.14], [-0.94, 2.27, 28.62], [4.71, 7.59, 29.74], [-2.84, 5.27, 29.83], [-2.81, 2.33, 31.9], [-2.86, 4.6, 32.07], [-0.97, 5.41, 33.04], [-0.9, 1.52, 33.39], [-3.51, 4.75, 53.84], [-0.05, 0.11, 53.05], [1.29, 1.62, 52.96], [-1.14, 1.68, 52.68], [0.28, 3.51, 52.37], [-6.07, 5.26, 52.23], [-3.57, 5.27, 51.22], [-5.04, 7.05, 51.07], [-1.26, 3.21, 50.5], [1.21, 2.74, 50.28], [-0.02, 10.52, 49.73], [-6.42, 6.05, 49.53], [-3.98, 7.08, 49.06], [-0.16, 2.45, 48.83], [-3.73, 4.48, 48.21], [-1.22, 3.85, 47.9], [-5.33, 5.96, 47.5], [0.99, 1.88, 47.38], [-1.59, 1.52, 46.4], [2.22, 3.48, 46.27], [-6.9, 5.59, 45.87], [-4.4, 4.96, 45.56], [-0.32, 1.01, 45.05], [0.99, 2.35, 44.64], [-1.59, 3.31, 44.3], [-5.3, 4.65, 43.89], [6.32, 6.74, 43.38], [-6.25, 6.11, 43.06], [2.21, 2.18, 42.66], [0.99, 4.14, 42.54], [-1.59, 3.78, 41.56], [-0.29, 11.78, 41.43], [0.63, 1.81, 41.03], [-4.4, 7.22, 40.72], [-0.4, 3.19, 40.15], [-4.16, 4.63, 39.83], [-6.76, 5.71, 39.32], [-5.44, 7.1, 39.13], [-1.57, 2.99, 38.62], [0.92, 2.35, 38.27], [-3.08, 4.54, 37.79], [-4.33, 6.48, 37.66], [-6.97, 6.2, 36.16], [-0.68, 2.06, 36.66], [0.42, 4.03, 36.24], [-2.08, 3.63, 35.89], [-5.94, 4.94, 35.09], [-2.89, 7.31, 34.69], [1.52, 4.75, 53.84], [-2.56, 6.16, 53.05], [-1.22, 7.66, 52.96], [-3.65, 7.73, 52.68], [-2.23, 9.56, 52.37], [-1.04, 5.26, 52.23], [1.45, 5.27, 51.22], [-0.02, 7.05, 51.07], [3.76, 3.21, 50.5], [-1.3, 8.78, 50.28], [-2.53, 4.47, 49.73], [-1.39, 6.05, 49.53], [1.05, 7.08, 49.06], [-2.67, 8.49, 48.83], [1.29, 4.48, 48.21], [3.8, 3.85, 47.9], [-0.3, 5.96, 47.5], [-1.52, 7.92, 47.38], [-4.1, 7.56, 46.4], [-0.29, 9.52, 46.27], [-1.88, 5.59, 45.87], [0.63, 4.96, 45.56], [-2.83, 7.05, 45.05], [-1.52, 8.39, 44.64], [3.43, 3.31, 44.3], [-0.28, 4.65, 43.89], [-3.73, 6.74, 43.38], [-1.22, 6.11, 43.06], [-0.3, 8.22, 42.66], [-1.52, 10.18, 42.54], [3.44, 3.78, 41.56], [-2.8, 5.74, 41.43], [-1.88, 7.85, 41.03], [0.63, 7.22, 40.72], [-2.86, 9.31, 40.18], [0.91, 4.56, 39.87], [-1.77, 5.64, 39.42], [-0.5, 7.05, 39.17], [3.47, 2.92, 38.7], [-1.5, 8.5, 38.35], [1.97, 4.49, 37.83], [0.79, 6.44, 37.91], [-1.74, 6.15, 36.75], [-3.02, 8.09, 36.78], [-2.13, 10.17, 36.19], [2.99, 3.47, 36.0], [-0.83, 5.19, 35.32], [0.57, 6.88, 35.11], [-1.0, 10.79, 53.84], [2.46, 6.16, 53.05], [3.81, 7.66, 52.96], [1.38, 7.73, 52.68], [2.79, 9.56, 52.37], [3.98, 5.26, 52.23], [6.48, 5.27, 51.22], [5.01, 7.05, 51.07], [1.25, 9.25, 50.5], [3.72, 8.78, 50.28], [2.5, 4.47, 49.73], [3.63, 6.05, 49.53], [6.07, 7.08, 49.06], [2.35, 8.49, 48.83], [-1.22, 10.53, 48.21], [1.29, 9.89, 47.9], [4.72, 5.96, 47.5], [3.5, 7.92, 47.38], [0.93, 7.56, 46.4], [-2.8, 3.48, 46.27], [3.15, 5.59, 45.87], [5.65, 4.96, 45.56], [2.19, 7.05, 45.05], [3.5, 8.39, 44.64], [0.92, 9.35, 44.3], [4.75, 4.65, 43.89], [1.29, 6.74, 43.38], [3.8, 6.11, 43.06], [4.72, 8.22, 42.66], [-4.04, 4.14, 42.54], [0.93, 9.82, 41.56], [2.22, 5.74, 41.43], [3.15, 7.85, 41.03], [5.65, 7.22, 40.72], [2.13, 9.25, 40.15], [-1.58, 10.68, 39.81], [3.34, 5.59, 39.41], [4.57, 7.05, 39.14], [0.97, 9.08, 38.6], [3.46, 8.39, 38.33], [-0.5, 10.63, 37.73], [5.81, 6.48, 37.77], [3.05, 6.11, 36.6], [1.84, 8.01, 36.72], [-4.73, 4.05, 36.34], [0.43, 9.57, 35.79], [4.03, 5.1, 35.23], [5.03, 6.88, 34.97]], "largest_force_eV_per_A": 0.031}, "notes_on_the_results": {"warnings": ["The joined cell has rearranged, moving an atom of F in CaZnF₄ by 1.3 Å, and another search could end elsewhere."]}, "run_times": ["structure search with the learned potential PET-MAD and D3 (272 atoms): 1,059 s on 16 vCPUs (AMD EPYC).", "r²SCAN+rVV10 potentials and edges of a bulk crystal in our DFT code, 2 runs (12 to 16 atoms): 7 to 9 s each on 16 vCPUs (AMD EPYC).", "HSE06 band edges of a bulk crystal in our DFT code, 2 runs (12 to 16 atoms): 11 s each on 16 vCPUs (AMD EPYC).", "r²SCAN+rVV10 relaxation of a slab in our DFT code, 7 runs (128 to 272 atoms): 108 to 2,558 s each on 16 vCPUs (AMD EPYC, Intel Xeon).", "r²SCAN+rVV10 single point of a slab in our DFT code, 7 runs (128 to 272 atoms): 68 to 607 s each on 16 vCPUs (AMD EPYC, Intel Xeon)."]}